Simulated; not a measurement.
{"material": "amorphous Si₈₁Sc₁₉ oxide", "family": "silicate, aluminate and oxynitride glasses", "design": {"Al": 0, "Mg": 0, "Sr": 0, "La": 0, "Y": 0, "Sc": 19, "Ta": 0, "Ti": 0, "nitrogen": 0}, "nominal_atomic_percent": {"Si": 27.88, "Sc": 6.54, "O": 65.58}, "method": "One small cell of this glass, which a learned potential quenched from the melt. r²SCAN in the DFT code relaxed the atoms without spin, in a cell whose volume the potential had set, and HSE06 was run on the result. A gap lies between a cell's highest filled and lowest empty levels at Γ, so tail and defect states count. The formation energy is from the elements' crystals and O₂ and N₂ molecules, with no correction. The quench is many orders of magnitude faster than any real melt's, and the glass has no hydrogen or pores, so a deposited film may be denser or lighter. This composition may crystallise or unmix when it is really melted.", "check_against_measurements": "None of these values has been checked against measurements.", "atoms_in_the_cell": {"O": 53, "Sc": 6, "Si": 22}, "shows_crystalline_order": false, "formation_energy_ev_per_atom": -3.051, "r2scan_gap_ev": 4.704, "hse06_gap_ev": 6.026, "relaxation": {"converged": true, "steps": 6, "energy_change_ev": -0.082, "largest_force_left_ev_per_angstrom": 0.045}, "structure_from_the_learned_potential": {"cubic_cell_side_angstrom": 10.607, "positions_angstrom": {"O": [[4.577, 9.311, 3.305], [8.763, 6.529, 3.852], [5.836, 4.57, 6.823], [8.713, 0.468, 7.389], [7.519, 8.905, 6.223], [5.171, 2.037, 7.487], [1.158, 5.03, 7.463], [8.154, 5.679, 8.044], [6.0, 4.813, 9.308], [4.001, 6.583, 3.298], [0.118, 4.709, 4.516], [2.637, 6.494, 9.172], [0.208, 5.987, 2.329], [10.228, 9.551, 0.708], [7.116, 2.802, 3.033], [8.561, 9.066, 3.241], [3.246, 3.538, 6.363], [3.14, 0.264, 7.543], [10.54, 0.392, 3.272], [2.567, 4.502, 1.873], [8.546, 7.455, 1.3], [4.202, 6.173, 0.749], [10.58, 2.43, 7.184], [1.282, 2.526, 4.046], [9.499, 2.914, 1.757], [6.416, 9.509, 0.406], [8.364, 0.719, 1.974], [6.447, 7.437, 2.995], [2.021, 7.702, 0.765], [4.858, 1.431, 2.911], [9.972, 9.421, 5.712], [0.634, 0.049, 8.041], [5.228, 7.853, 5.315], [4.972, 4.198, 2.626], [10.058, 7.196, 7.06], [5.037, 0.433, 9.407], [10.542, 6.298, 9.461], [4.181, 8.487, 9.962], [3.98, 10.454, 1.05], [8.673, 8.056, 9.176], [2.491, 0.283, 3.133], [6.042, 7.122, 7.647], [1.518, 4.305, 10.05], [7.076, 2.519, 0.417], [5.384, 2.893, 4.957], [0.56, 7.342, 4.674], [5.401, 9.792, 7.156], [3.841, 3.024, 10.573], [1.53, 0.488, 5.546], [1.418, 2.373, 1.156], [1.68, 8.724, 6.651], [9.754, 1.395, 9.652], [8.274, 0.478, 4.764]], "Sc": [[5.628, 2.956, 9.774], [8.299, 9.152, 0.123], [0.1, 7.484, 0.813], [1.202, 3.598, 6.122], [0.543, 3.81, 2.632], [10.465, 1.013, 0.809]], "Si": [[5.532, 2.846, 3.369], [4.932, 9.814, 10.53], [8.039, 7.579, 2.835], [1.364, 5.497, 8.953], [6.494, 5.564, 7.976], [4.698, 0.463, 7.816], [8.564, 10.13, 6.086], [1.331, 0.927, 4.023], [10.055, 1.198, 8.07], [0.274, 8.129, 6.058], [2.421, 3.476, 0.5], [4.005, 0.073, 2.632], [10.361, 6.164, 3.903], [8.935, 0.005, 3.36], [4.827, 3.337, 6.402], [1.758, 10.329, 6.952], [7.961, 2.362, 1.733], [3.273, 7.239, 10.487], [6.032, 8.38, 6.617], [3.968, 5.396, 2.163], [9.288, 6.795, 8.417], [5.035, 7.803, 3.715]]}}, "structure_relaxed_by_dft": {"cubic_cell_side_angstrom": 10.607, "positions_angstrom": {"O": [[4.579, 9.328, 3.3], [8.767, 6.544, 3.869], [5.813, 4.582, 6.789], [8.74, 0.461, 7.403], [7.535, 8.89, 6.24], [5.188, 2.044, 7.502], [1.151, 5.051, 7.471], [8.147, 5.668, 8.035], [6.002, 4.771, 9.286], [4.015, 6.605, 3.293], [0.111, 4.721, 4.514], [2.664, 6.482, 9.153], [0.198, 6.007, 2.332], [10.188, 9.556, 0.674], [7.115, 2.838, 3.044], [8.61, 9.063, 3.213], [3.236, 3.502, 6.38], [3.152, 0.282, 7.46], [10.54, 0.396, 3.263], [2.551, 4.515, 1.893], [8.549, 7.421, 1.306], [4.196, 6.161, 0.746], [10.606, 2.418, 7.177], [1.254, 2.542, 4.059], [9.485, 2.919, 1.764], [6.403, 9.572, 0.402], [8.356, 0.729, 2.004], [6.458, 7.488, 3.003], [2.018, 7.695, 0.741], [4.869, 1.439, 2.875], [9.986, 9.405, 5.735], [0.652, 0.036, 8.045], [5.239, 7.867, 5.321], [4.959, 4.208, 2.64], [10.06, 7.171, 7.049], [4.98, 0.445, 9.404], [10.555, 6.317, 9.466], [4.2, 8.473, 9.967], [3.933, 10.449, 1.041], [8.674, 8.051, 9.155], [2.497, 0.309, 3.137], [6.04, 7.116, 7.659], [1.536, 4.314, 10.054], [7.069, 2.474, 0.429], [5.351, 2.859, 4.953], [0.577, 7.336, 4.67], [5.42, 9.786, 7.179], [3.846, 3.032, 10.607], [1.49, 0.467, 5.53], [1.406, 2.38, 1.152], [1.688, 8.706, 6.651], [9.794, 1.413, 9.649], [8.295, 0.455, 4.784]], "Sc": [[5.617, 2.931, 9.796], [8.267, 9.089, 0.123], [0.107, 7.516, 0.814], [1.2, 3.618, 6.142], [0.52, 3.815, 2.642], [10.459, 1.012, 0.799]], "Si": [[5.526, 2.85, 3.367], [4.914, 9.825, 10.53], [8.054, 7.58, 2.843], [1.374, 5.505, 8.958], [6.487, 5.543, 7.96], [4.695, 0.473, 7.806], [8.584, 10.117, 6.107], [1.314, 0.938, 4.017], [10.089, 1.192, 8.069], [0.29, 8.107, 6.059], [2.422, 3.483, 0.519], [4.005, 0.086, 2.624], [10.359, 6.171, 3.898], [8.944, 0.005, 3.37], [4.816, 3.332, 6.4], [1.753, 10.314, 6.926], [7.952, 2.36, 1.75], [3.279, 7.224, 10.471], [6.041, 8.377, 6.632], [3.959, 5.406, 2.168], [9.285, 6.779, 8.409], [5.042, 7.826, 3.719]]}}, "run_times": ["a learned potential's quench at 7 K/ps in LAMMPS, 4 melts to a run, 4 runs (398 to 401 atoms): 3,461 to 4,373 s each on 4 vCPUs (AMD EPYC).", "a learned potential's quench of 6 small cells in LAMMPS (81 atoms): 253 s on 4 vCPUs (AMD EPYC).", "r²SCAN relaxation, 6 runs (79 to 81 atoms): 46 to 126 s each on 16 vCPUs (Intel Xeon).", "r²SCAN single point, 6 runs (79 to 81 atoms): 7 to 15 s each on 16 vCPUs (Intel Xeon).", "HSE06 single point, 6 runs (79 to 81 atoms): 18 to 30 s each on 16 vCPUs (AMD EPYC, Intel Xeon)."]}